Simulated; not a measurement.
{"step": "Al(CH3)* → Al* + CH3*", "face": "Pt(111)", "method": "r²SCAN+rVV10 single points in two plane-wave PAW programs, our DFT code and VASP 6.6.1 (at 600 eV, mostly on its GW or hard potentials, with real-space projectors and from a rough start in RPBE), on a saddle and the minima on its two sides, as rev-vdW-DF2 made them from a learned potential's path. They share the slab of 76 atoms, the k-mesh and the smearing. Both values are without spin, so that they can be compared. rev-vdW-DF2 found no moment at the saddle, though r²SCAN may have a lower, magnetic state. The minima needn't be the lowest states of the reactants and products, and a star marks what is adsorbed. This tests the programs, and says nothing of the functional's own error.", "bonded": {"before": "Al to 3 Pt; C to 1 Pt", "top": "Al to 4 Pt; C to 1 Pt", "after": "Al to 3 Pt; C to 1 Pt"}, "top_above_the_minimum_before_it_eV": {"our DFT code": 0.074, "VASP": 0.073, "difference": "0.001 eV, of values near zero"}, "top_above_the_minimum_after_it_eV": {"our DFT code": 0.41, "VASP": 0.413, "difference": "0.003 eV, 0.7% of their mean size"}, "run_times": ["r²SCAN+rVV10 single point on a slab in our DFT code, with a search for lower electronic states, 3 runs (81 atoms): 497 to 936 s each on 16 vCPUs (Intel Xeon)."]}